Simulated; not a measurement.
{"formula": "K2Po", "space_group": "Fm-3m", "property": "band gap", "method": {"name": "HSE06, without phonons or spin–orbit coupling, but for the values that name the coupling", "program": "dft", "known_error": "We have no test against measurement on compounds of Po or At, and in our tests on 56 of Tl, Pb or Bi, HSE06 without spin–orbit coupling missed the measured gap by 0.5 eV on average, and was usually too wide."}, "notes": ["The change that spin–orbit coupling makes to the gap is from HSE06 made self-consistent with it.", "In our tests on 16 gaps under 4 eV, HSE06 with the coupling was 0.2 eV narrower than measured on average, and it can be 1 eV narrower in an ionic crystal.", "The remaining notes are on the crystal's structure and ground state.", "Nearly all the compounds of Po from which the hull is built are copies of like elements' compounds, so a missing competing phase is likelier than usual."], "caution": "The crystal's structure or ground state is in some doubt; see the notes after the results.", "structure": {"cell": {"a": 8.295}, "sites": [["K", "8c", 0.25, 0.25, 0.25], ["Po", "4a", 0, 0, 0]], "relaxed_in": "r²SCAN+rVV10", "starting_structure": "a guess, made by putting other elements into another crystal's structure, with its cell estimated from like compounds, by learned potentials and a fit to DFT's volumes"}, "values": {"band_gap_eV": 2.36, "gap_type": "indirect", "valence_top_at": "L", "conduction_bottom_at": "Γ", "least_direct_gap_eV": 2.4, "least_direct_gap_at": "Γ", "band_gap_with_spin_orbit_eV": 1.71, "least_direct_gap_with_spin_orbit_eV": 1.76}, "ground_state": {"method": "r²SCAN+rVV10", "program": "dft", "energy_above_hull_meV_per_atom": 5, "band_gap_eV": 2.0, "band_gap_with_spin_orbit_eV": 1.43, "magnetic_order": "none"}, "notes_on_the_results": {"notes": ["The remaining notes are on the crystal's structure and ground state.", "The crystal lies 5 meV per atom above another structure of this formula, one built by analogy with a form of Rb₂Te, in space group Pnma."]}, "run_times": {"this_property": ["HSE06 single point (3 atoms, 4×4×4 k-mesh): 6 s on 16 vCPUs (Intel Xeon).", "HSE06 single point with band energies (3 atoms, 3×3×3 k-mesh, bands at 1 k-point): 8 s on 16 vCPUs (Intel Xeon).", "HSE06+SOC single point with band energies (3 atoms, 3×3×3 k-mesh, bands at 1 k-point): 22 s on 16 vCPUs (Intel Xeon).", "Together these used 9.6 vCPU-minutes."]}}